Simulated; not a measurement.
{"material": "P6₃/mmc BN(0001) on Cmcm NaAlF₄(010)", "family": "junctions of semiconductors and insulators", "design": {"substrate": "NaAlF4", "film": "BN", "fit": 1}, "method": "One abrupt interface between two stoichiometric slabs in vacuum, at 0 K, with the film strained to the substrate. Indices are on the axes of each space group's standard setting. Each crystal was relaxed beforehand in r²SCAN+rVV10 in VASP. The learned potential PET-MAD ranked its faces and endings, and with D3 chose the arrangement, and but for magnetic metals and some other magnets set the film's thinning and inner displacements and each slab's far face, which DFT holds as they are. r²SCAN+rVV10 in our DFT code (PAW, 480 eV, dipole correction) relaxed up to 6 Å on each side of the interface, and the same atoms of each slab alone, for up to three pairs of endings. The values are those of the pair with the highest work of separation less the cost of its two cuts, which is the potential's less what the bare slabs gain in DFT. Band edges are those of the unstrained bulk crystals in HSE06, plus any spin–orbit shift from r²SCAN in VASP, lined up by the atoms' potentials in each slab's middle, and followed to the interface along any field there.", "check_against_measurements": {"summary": "The valence offsets were compared with published measurements on 103 pairs, whatever face was measured, and the conduction offsets on 40, many of them derived from measured gaps. They were 0.91 and 0.93 eV off (root mean square). Half of the valence offsets were within 0.38 eV, but 19 missed by over 1 eV, and the worst by 3.9 eV. Sorted afterwards, those with a face that is said to be made neutral by a partly filled plane, or with a warning of a field, did no better than predicting no change, and those with a gap of over 6 eV were about 1.2 eV off. The work and the dipole are unchecked. About a fifth of the library was added after this comparison: most of its magnets, ordered alloys and semimetals, every crystal of over 24 atoms, and those with Pr, Nd or a noble gas.", "properties": {"valence offset": {"bar": "missed, with a mean error in a change of 0.92 eV, against a bar of 0.35 and 1.76 for predicting no change", "least_change_taken_as_resolved": "0.95 eV"}, "conduction offset": {"bar": "missed, with a mean error in a change of 0.70 eV, against a bar of 0.35 and 1.42 for predicting no change", "least_change_taken_as_resolved": "0.95 eV"}}}, "known_limit": "Our DFT code often warns that a k-mesh, which is shifted off Γ, lacks the crystal's symmetry. For 107 bulk crystals with that warning, the HSE06 gaps were within 0.1 eV of VASP's. Its effect on the slabs is untested.", "warnings": ["Nothing tests how far the two crystals would react in time, or whether this interface could be grown. Other faces, endings or oxygen contents can give very different values."], "substrate": {"formula": "NaAlF4", "space_group": "Cmcm", "lattice_lengths_A": [3.606, 14.765, 5.215], "face": "(010)", "cells_in_the_ending": 1, "outer_planes_before_relaxing": "Na, F₂ at 0.4 Å, AlF at 1.6 Å, F₂ at 2.9 Å", "on_the_relaxed_bare_face": "each element's outermost atom lies at a depth of 0.0 Å for Na, 0.0 Å for F and 1.2 Å for Al", "hse06_gap_eV": 9.29, "r2scan_rvv10_gap_without_spin_orbit_coupling_eV": 7.71, "spin_orbit_coupling_included": false, "bare_ionisation_energy_eV": 9.6, "bare_electron_affinity_eV": 0.31}, "film": {"formula": "BN", "space_group": "P6_3/mmc", "lattice_lengths_A": [2.502, 2.502, 6.471], "face": "(0001)", "cells_in_the_ending": 1, "outer_planes_before_relaxing": "BN, BN at 3.2 Å", "on_the_relaxed_bare_face": "each element's outermost atom lies at a depth of 0.0 Å for N and 0.0 Å for B", "note": "The lattice lengths are the unstrained crystal's, and the bare levels the strained film's.", "hse06_gap_eV": 5.52, "r2scan_rvv10_gap_without_spin_orbit_coupling_eV": 4.72, "spin_orbit_coupling_included": false, "bare_ionisation_energy_eV": 6.27, "bare_electron_affinity_eV": 0.75}, "fit": "11 cells of BN(0001) on 3 of NaAlF₄(010), with [5-4-10] along [10-1], in 56.4 Å² and 240 atoms; the film is strained by −0.6% and −4.8% in the plane and −1.6% along its normal", "values": {"valence_offset_eV": 3.47, "conduction_offset_eV": -0.31, "work_of_separation_J_per_m2": 0.29, "shortest_distance_across_A": 2.86, "interface_dipole_eV": 0.14, "alignment": "straddling (type I), with the lower conduction edge in BN and the higher valence edge in BN"}, "standard_errors": {}, "definitions": {"valence_offset_eV": "The film's valence edge less the substrate's.", "conduction_offset_eV": "The film's conduction edge less the substrate's.", "work_of_separation_J_per_m2": "The energy to part the interface into two relaxed slabs, with the film still strained.", "shortest_distance_across_A": "The shortest distance between an atom of the substrate and one of the film.", "interface_dipole_eV": "How far joining raises the film's levels against the substrate's, from where a common vacuum level puts them."}, "search": ["the learned potential PET-MAD, with D3's dispersion, relaxed 32 placings, and has a work of separation of 0.35 J/m² for this one", "NaAlF₄ ends, before relaxing and in one cell of its face, in Na, F₂ at 0.4 Å, AlF at 1.6 Å, F₂ at 2.9 Å", "BN ends, before relaxing and in one cell of its face, in BN, BN at 3.2 Å"], "other_endings": [], "bonding": "shortest distance across 2.86 Å (B–F, the film's atom first); contacts within 1.17 times their covalent radii and 0.7 Å of both atoms' shortest: B–Na 1.8 per nm² at 2.92 Å", "structure": {"cell_A": [[3.606, 5.215, 0.0], [-7.213, 5.215, 0.0], [0.0, 0.0, 53.76]], "symbols": "Na F F Al F F F F Al F F Na Na F F Al F F F F Al F F Na Na F F Al F F F F Al F F Na Na F F Al F F F F Al F F Na Na F F Al F F F F Al F F Na Na F F Al F F F F Al F F Na Na F F Al F F F F Al F F Na Na F F Al F F F F Al F F Na Na F F Al F F F F Al F F Na B N B N B N B N B N B N B N B N B N B N B N B N B N B N B N B N B N B N B N B N B N B N B N B N B N B N B N B N B N B N B N B N B N B N B N B N B N B N B N B N B N B N B N B N B N B N B N B N B N B N B N B N B N B N B N B N B N B N B N B N B N B N B N B N B N B N", "substrate_atoms": 108, "positions_from_the_learned_potential_A": [[-5.41, 3.92, 7.43], [-3.61, 5.25, 7.44], [-3.61, 7.8, 7.45], [-0.0, 6.52, 8.66], [-1.8, 6.52, 8.75], [-3.61, 7.82, 9.96], [-3.61, 5.21, 9.96], [-5.41, 3.91, 11.16], [-3.61, 9.13, 11.23], [-3.61, 10.37, 12.49], [-3.61, 7.88, 12.49], [-1.8, 6.52, 12.85], [-3.61, 9.13, 14.46], [-1.8, 5.27, 14.82], [-1.8, 7.76, 14.82], [-1.8, 6.52, 16.08], [-3.61, 6.52, 16.14], [-1.8, 7.82, 17.35], [-1.8, 5.21, 17.35], [-3.61, 9.13, 18.55], [-5.41, 3.91, 18.61], [-5.41, 5.16, 19.88], [-1.8, 7.88, 19.88], [-3.61, 6.52, 20.23], [-5.41, 3.91, 21.84], [-3.61, 5.27, 22.2], [-3.61, 7.76, 22.2], [0.0, 6.52, 23.45], [-1.8, 6.52, 23.54], [-3.6, 7.81, 24.75], [-3.6, 5.21, 24.73], [-1.8, 9.12, 25.94], [-3.61, 9.13, 26.04], [-3.6, 5.19, 27.23], [-3.61, 2.65, 27.25], [-1.8, 6.53, 27.0], [1.8, 3.92, 7.43], [-0.0, 0.04, 7.44], [-0.0, 2.58, 7.45], [-3.61, 6.52, 8.66], [-5.41, 6.52, 8.75], [-0.0, 2.6, 9.96], [-3.61, 10.43, 9.96], [1.8, 3.91, 11.16], [0.0, 3.91, 11.23], [0.0, 5.16, 12.49], [0.0, 2.67, 12.49], [-5.41, 6.52, 12.85], [0.0, 3.91, 14.46], [-5.41, 5.27, 14.82], [-5.41, 7.76, 14.82], [-5.41, 6.52, 16.08], [0.0, 1.3, 16.14], [-5.41, 7.82, 17.35], [-5.41, 5.21, 17.35], [0.0, 3.91, 18.55], [1.8, 3.91, 18.61], [1.8, 5.16, 19.88], [1.8, 2.67, 19.88], [0.0, 1.3, 20.23], [1.8, 3.91, 21.84], [0.0, 0.06, 22.2], [0.0, 2.55, 22.2], [-3.61, 6.52, 23.45], [-5.41, 6.52, 23.54], [0.0, 2.6, 24.75], [-3.6, 10.42, 24.72], [1.8, 3.91, 25.95], [0.0, 3.91, 26.04], [-3.6, 10.42, 27.22], [-3.61, 7.87, 27.26], [-5.4, 6.53, 27.11], [-1.81, 3.92, 7.43], [-0.0, 5.25, 7.44], [-0.0, 7.8, 7.45], [-0.0, 1.3, 8.66], [1.8, 6.52, 8.75], [-0.0, 7.82, 9.96], [-0.0, 5.21, 9.96], [-1.8, 3.91, 11.16], [-3.61, 3.91, 11.23], [-3.61, 5.16, 12.49], [-3.61, 2.67, 12.49], [-1.8, 1.3, 12.85], [-3.61, 3.91, 14.46], [1.8, 5.27, 14.82], [-1.8, 2.55, 14.82], [1.8, 6.52, 16.08], [0.0, 6.52, 16.14], [-1.8, 2.61, 17.35], [1.8, 5.21, 17.35], [-3.61, 3.91, 18.55], [-1.8, 3.91, 18.61], [-1.8, 5.16, 19.88], [-1.8, 2.67, 19.88], [0.0, 6.52, 20.23], [-1.8, 3.91, 21.84], [0.0, 5.27, 22.2], [0.0, 7.76, 22.2], [0.0, 1.3, 23.45], [-1.8, 1.3, 23.54], [-0.0, 7.81, 24.74], [-0.0, 5.21, 24.73], [-1.8, 3.9, 25.94], [-3.61, 3.91, 26.04], [-0.01, 5.2, 27.23], [0.01, 2.65, 27.26], [-1.81, 1.31, 27.11], [-2.17, 2.75, 46.33], [-3.58, 2.6, 46.32], [-0.03, 7.79, 43.04], [-2.22, 2.72, 43.04], [-2.2, 2.75, 39.77], [-0.01, 7.81, 39.77], [-0.01, 7.81, 36.58], [-2.2, 2.74, 36.59], [-2.2, 2.71, 33.31], [-0.0, 7.78, 33.31], [-0.01, 7.76, 29.99], [-2.2, 2.69, 30.01], [-2.5, 5.12, 46.33], [-3.91, 4.98, 46.32], [-3.96, 4.94, 43.04], [-2.55, 5.09, 43.04], [-2.53, 5.12, 39.77], [-3.94, 4.97, 39.77], [-3.94, 4.97, 36.58], [-2.53, 5.12, 36.59], [-2.53, 5.08, 33.32], [-3.94, 4.93, 33.32], [-3.94, 4.91, 29.99], [-2.53, 5.06, 30.04], [-0.53, 6.54, 46.33], [-1.94, 6.4, 46.32], [-1.99, 6.36, 43.04], [-0.58, 6.51, 43.04], [-0.57, 6.54, 39.77], [-1.97, 6.39, 39.77], [-1.98, 6.39, 36.58], [-0.57, 6.54, 36.59], [-0.56, 6.5, 33.31], [-1.97, 6.35, 33.33], [-1.97, 6.33, 30.08], [-0.56, 6.48, 30.01], [-4.79, 6.07, 46.33], [-6.2, 5.92, 46.32], [-6.26, 5.89, 43.04], [-4.85, 6.04, 43.04], [-4.83, 6.06, 39.77], [-6.24, 5.92, 39.77], [-6.24, 5.92, 36.58], [-4.83, 6.06, 36.59], [-4.82, 6.03, 33.32], [-6.23, 5.88, 33.32], [-6.24, 5.86, 30.05], [-4.83, 6.01, 29.96], [-2.83, 7.49, 46.33], [-4.24, 7.35, 46.32], [-4.29, 7.31, 43.04], [-2.88, 7.46, 43.04], [-2.86, 7.49, 39.77], [-4.27, 7.34, 39.77], [-4.27, 7.34, 36.58], [-2.86, 7.49, 36.59], [-2.85, 7.45, 33.32], [-4.26, 7.3, 33.33], [-4.27, 7.29, 30.04], [-2.86, 7.43, 30.11], [-4.46, 3.7, 46.33], [-2.27, 8.77, 46.32], [-2.32, 8.73, 43.04], [-4.52, 3.67, 43.04], [-4.5, 3.69, 39.77], [-2.3, 8.76, 39.77], [-2.3, 8.76, 36.58], [-4.5, 3.69, 36.59], [-4.49, 3.66, 33.31], [-2.3, 8.72, 33.32], [-2.3, 8.71, 30.06], [-4.5, 3.64, 30.01], [0.12, 1.8, 46.33], [-1.28, 1.66, 46.32], [-1.34, 1.62, 43.04], [0.07, 1.77, 43.04], [0.09, 1.8, 39.77], [-1.32, 1.65, 39.77], [-1.32, 1.65, 36.58], [0.09, 1.8, 36.59], [0.1, 1.76, 33.32], [-1.31, 1.61, 33.31], [-1.32, 1.59, 30.04], [0.09, 1.74, 30.1], [2.09, 3.23, 46.33], [0.68, 3.08, 46.32], [0.63, 3.05, 43.04], [2.04, 3.19, 43.04], [2.06, 3.22, 39.77], [0.65, 3.07, 39.77], [0.65, 3.07, 36.58], [2.06, 3.22, 36.59], [2.06, 3.18, 33.33], [0.65, 3.04, 33.33], [0.65, 3.02, 30.06], [2.06, 3.16, 30.04], [-3.15, 9.86, 46.33], [2.65, 4.5, 46.32], [2.6, 4.47, 43.04], [-3.21, 9.83, 43.04], [-3.19, 9.86, 39.77], [2.62, 4.5, 39.77], [2.61, 4.49, 36.58], [-3.19, 9.86, 36.59], [-3.18, 9.82, 33.32], [2.62, 4.46, 33.32], [2.62, 4.44, 30.01], [-3.19, 9.8, 30.08], [-0.2, 4.17, 46.33], [-1.61, 4.03, 46.32], [-1.67, 3.99, 43.04], [-0.26, 4.14, 43.04], [-0.24, 4.17, 39.77], [-1.65, 4.02, 39.77], [-1.65, 4.02, 36.58], [-0.24, 4.17, 36.59], [-0.23, 4.13, 33.32], [-1.64, 3.98, 33.32], [-1.64, 3.96, 30.04], [-0.24, 4.11, 30.07], [1.76, 5.6, 46.33], [0.35, 5.45, 46.32], [0.3, 5.42, 43.04], [1.71, 5.56, 43.04], [1.73, 5.59, 39.77], [0.32, 5.44, 39.77], [0.32, 5.44, 36.58], [1.73, 5.59, 36.59], [1.74, 5.55, 33.31], [0.33, 5.41, 33.31], [0.32, 5.38, 29.99], [1.73, 5.53, 29.95]], "relaxed_positions_A": [[-5.41, 3.92, 7.43], [-3.61, 5.25, 7.44], [-3.61, 7.8, 7.45], [-0.0, 6.52, 8.66], [-1.8, 6.52, 8.75], [-3.61, 7.82, 9.96], [-3.61, 5.21, 9.96], [-5.41, 3.91, 11.16], [-3.61, 9.13, 11.23], [-3.61, 10.37, 12.49], [-3.61, 7.88, 12.49], [-1.8, 6.52, 12.85], [-3.61, 9.13, 14.46], [-1.8, 5.27, 14.82], [-1.8, 7.76, 14.82], [-1.8, 6.52, 16.08], [-3.61, 6.52, 16.14], [-1.8, 7.82, 17.35], [-1.8, 5.21, 17.35], [-3.61, 9.13, 18.55], [-5.41, 3.91, 18.61], [-5.41, 5.16, 19.88], [-1.8, 7.88, 19.88], [-3.61, 6.52, 20.23], [-5.41, 3.91, 21.84], [-3.61, 5.27, 22.2], [-3.61, 7.76, 22.2], [-0.0, 6.52, 23.46], [-1.8, 6.52, 23.53], [-3.61, 7.81, 24.74], [-3.61, 5.21, 24.72], [-1.8, 9.12, 25.93], [-3.61, 9.13, 26.02], [-3.61, 5.19, 27.22], [-3.61, 2.65, 27.24], [-1.81, 6.54, 27.24], [1.8, 3.92, 7.43], [-0.0, 0.04, 7.44], [-0.0, 2.58, 7.45], [-3.61, 6.52, 8.66], [-5.41, 6.52, 8.75], [-0.0, 2.6, 9.96], [-3.61, 10.43, 9.96], [1.8, 3.91, 11.16], [0.0, 3.91, 11.23], [0.0, 5.16, 12.49], [0.0, 2.67, 12.49], [-5.41, 6.52, 12.85], [0.0, 3.91, 14.46], [-5.41, 5.27, 14.82], [-5.41, 7.76, 14.82], [-5.41, 6.52, 16.08], [0.0, 1.3, 16.14], [-5.41, 7.82, 17.35], [-5.41, 5.21, 17.35], [0.0, 3.91, 18.55], [1.8, 3.91, 18.61], [1.8, 5.16, 19.88], [1.8, 2.67, 19.88], [0.0, 1.3, 20.23], [1.8, 3.91, 21.84], [0.0, 0.06, 22.2], [0.0, 2.55, 22.2], [-3.61, 6.52, 23.46], [-5.41, 6.52, 23.52], [0.0, 2.6, 24.74], [-3.61, 10.42, 24.72], [1.8, 3.92, 25.95], [-0.0, 3.91, 26.03], [-3.6, 10.42, 27.22], [-3.61, 7.88, 27.25], [-5.41, 6.54, 27.29], [-1.81, 3.92, 7.43], [-0.0, 5.25, 7.44], [-0.0, 7.8, 7.45], [-0.0, 1.3, 8.66], [1.8, 6.52, 8.75], [-0.0, 7.82, 9.96], [-0.0, 5.21, 9.96], [-1.8, 3.91, 11.16], [-3.61, 3.91, 11.23], [-3.61, 5.16, 12.49], [-3.61, 2.67, 12.49], [-1.8, 1.3, 12.85], [-3.61, 3.91, 14.46], [1.8, 5.27, 14.82], [-1.8, 2.55, 14.82], [1.8, 6.52, 16.08], [0.0, 6.52, 16.14], [-1.8, 2.61, 17.35], [1.8, 5.21, 17.35], [-3.61, 3.91, 18.55], [-1.8, 3.91, 18.61], [-1.8, 5.16, 19.88], [-1.8, 2.67, 19.88], [0.0, 6.52, 20.23], [-1.8, 3.91, 21.84], [0.0, 5.27, 22.2], [0.0, 7.76, 22.2], [-0.0, 1.3, 23.46], [-1.8, 1.31, 23.52], [0.0, 7.81, 24.73], [0.0, 5.21, 24.72], [-1.81, 3.91, 25.93], [-3.61, 3.91, 26.02], [-0.01, 5.19, 27.23], [-0.01, 2.66, 27.25], [-1.81, 1.3, 27.26], [-2.2, 2.66, 46.38], [-3.61, 2.52, 46.37], [-0.06, 7.7, 43.09], [-2.25, 2.63, 43.09], [-2.24, 2.66, 39.82], [-0.04, 7.73, 39.82], [-0.04, 7.73, 36.64], [-2.24, 2.66, 36.64], [-2.19, 2.72, 33.37], [0.01, 7.79, 33.37], [-0.01, 7.74, 30.1], [-2.21, 2.67, 30.13], [-2.53, 5.03, 46.38], [-3.94, 4.89, 46.37], [-3.99, 4.85, 43.09], [-2.58, 5.0, 43.09], [-2.56, 5.03, 39.82], [-3.97, 4.88, 39.82], [-3.97, 4.88, 36.64], [-2.56, 5.03, 36.64], [-2.51, 5.09, 33.38], [-3.92, 4.94, 33.38], [-3.95, 4.89, 30.09], [-2.54, 5.04, 30.13], [-0.56, 6.46, 46.38], [-1.97, 6.31, 46.37], [-2.02, 6.28, 43.09], [-0.62, 6.42, 43.09], [-0.6, 6.45, 39.82], [-2.01, 6.3, 39.82], [-2.01, 6.3, 36.64], [-0.6, 6.45, 36.64], [-0.55, 6.51, 33.37], [-1.96, 6.36, 33.37], [-1.98, 6.31, 30.16], [-0.57, 6.46, 30.08], [-4.82, 5.98, 46.38], [-6.23, 5.84, 46.37], [-6.29, 5.8, 43.09], [-4.88, 5.95, 43.09], [-4.86, 5.98, 39.82], [-6.27, 5.83, 39.82], [-6.27, 5.83, 36.64], [-4.86, 5.98, 36.64], [-4.81, 6.04, 33.38], [-6.22, 5.89, 33.38], [-6.25, 5.84, 30.15], [-4.83, 5.99, 30.05], [-2.86, 7.4, 46.38], [-4.27, 7.26, 46.37], [-4.32, 7.22, 43.09], [-2.91, 7.37, 43.09], [-2.89, 7.4, 39.82], [-4.3, 7.25, 39.82], [-4.3, 7.25, 36.64], [-2.89, 7.4, 36.64], [-2.84, 7.46, 33.38], [-4.25, 7.31, 33.38], [-4.27, 7.26, 30.12], [-2.86, 7.41, 30.18], [-4.5, 3.61, 46.38], [-2.3, 8.68, 46.37], [-2.35, 8.65, 43.09], [-4.55, 3.58, 43.09], [-4.53, 3.61, 39.82], [-2.33, 8.67, 39.82], [-2.34, 8.67, 36.64], [-4.53, 3.61, 36.64], [-4.48, 3.67, 33.38], [-2.28, 8.74, 33.38], [-2.31, 8.69, 30.17], [-4.51, 3.62, 30.15], [0.09, 1.72, 46.38], [-1.32, 1.57, 46.37], [-1.37, 1.54, 43.09], [0.04, 1.68, 43.09], [0.06, 1.71, 39.82], [-1.35, 1.56, 39.82], [-1.35, 1.56, 36.64], [0.06, 1.71, 36.64], [0.11, 1.77, 33.38], [-1.3, 1.62, 33.37], [-1.32, 1.57, 30.13], [0.09, 1.72, 30.18], [2.06, 3.14, 46.38], [0.65, 2.99, 46.37], [0.6, 2.96, 43.09], [2.01, 3.1, 43.09], [2.03, 3.13, 39.82], [0.62, 2.99, 39.82], [0.62, 2.98, 36.64], [2.03, 3.13, 36.64], [2.08, 3.19, 33.38], [0.67, 3.05, 33.39], [0.64, 3.0, 30.15], [2.05, 3.14, 30.12], [-3.19, 9.77, 46.38], [2.62, 4.41, 46.37], [2.56, 4.38, 43.09], [-3.24, 9.74, 43.09], [-3.22, 9.77, 39.82], [2.58, 4.41, 39.82], [2.58, 4.41, 36.64], [-3.22, 9.77, 36.64], [-3.17, 9.83, 33.38], [2.63, 4.47, 33.38], [2.61, 4.42, 30.09], [-3.19, 9.78, 30.18], [-0.23, 4.09, 46.38], [-1.64, 3.94, 46.37], [-1.7, 3.91, 43.09], [-0.29, 4.05, 43.09], [-0.27, 4.08, 39.82], [-1.68, 3.93, 39.82], [-1.68, 3.93, 36.64], [-0.27, 4.08, 36.64], [-0.22, 4.14, 33.38], [-1.63, 3.99, 33.38], [-1.65, 3.94, 30.14], [-0.24, 4.09, 30.17], [1.73, 5.51, 46.38], [0.32, 5.36, 46.37], [0.27, 5.33, 43.09], [1.68, 5.47, 43.09], [1.7, 5.5, 39.82], [0.29, 5.36, 39.82], [0.29, 5.36, 36.64], [1.7, 5.5, 36.64], [1.75, 5.56, 33.37], [0.34, 5.42, 33.37], [0.31, 5.36, 30.06], [1.73, 5.51, 30.01]], "largest_force_eV_per_A": 0.053}, "notes_on_the_results": {"warnings": ["In the slab of BN, the elements' potentials have shifted from the bulk's by amounts that differ by 0.26 eV, and their mean places its edges."]}, "run_times": ["structure search with the learned potential PET-MAD and D3 (240 atoms): 945 s on 16 vCPUs (AMD EPYC).", "r²SCAN+rVV10 potentials and edges of a bulk crystal in our DFT code, 2 runs (4 to 12 atoms): 3 to 8 s each on 16 vCPUs (AMD EPYC, Intel Xeon).", "HSE06 band edges of a bulk crystal in our DFT code, 2 runs (4 to 12 atoms): 4 to 6 s each on 16 vCPUs (AMD EPYC).", "r²SCAN+rVV10 relaxation of a slab in our DFT code, 3 runs (108 to 240 atoms): 57 to 767 s each on 16 vCPUs (AMD EPYC, Intel Xeon).", "r²SCAN+rVV10 single point of a slab in our DFT code, 3 runs (108 to 240 atoms): 65 to 217 s each on 16 vCPUs (AMD EPYC)."]}